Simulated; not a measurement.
{"material": "I-42m Cu₂CdGeTe₄(103) on R3m MoS₂(0001)", "family": "junctions of semiconductors and insulators", "design": {"substrate": "MoS2 R3m", "film": "Cu2CdGeTe4", "fit": 1}, "method": "One abrupt interface between two stoichiometric slabs in vacuum, at 0 K, with the film strained to the substrate. Indices are on the axes of each space group's standard setting. Each crystal was relaxed beforehand in r²SCAN+rVV10 in VASP. The learned potential PET-MAD ranked its faces and endings, and with D3 chose the arrangement, and but for magnetic metals and some other magnets set the film's thinning and inner displacements and each slab's far face, which DFT holds as they are. r²SCAN+rVV10 in our DFT code (PAW, 480 eV, dipole correction) relaxed up to 6 Å on each side of the interface, and the same atoms of each slab alone, for up to three pairs of endings. The values are those of the pair with the highest work of separation less the cost of its two cuts, which is the potential's less what the bare slabs gain in DFT. Band edges are those of the unstrained bulk crystals in HSE06, plus any spin–orbit shift from r²SCAN in VASP, lined up by the atoms' potentials in each slab's middle, and followed to the interface along any field there.", "check_against_measurements": {"summary": "The valence offsets were compared with published measurements on 103 pairs, whatever face was measured, and the conduction offsets on 40, many of them derived from measured gaps. They were 0.91 and 0.93 eV off (root mean square). Half of the valence offsets were within 0.38 eV, but 19 missed by over 1 eV, and the worst by 3.9 eV. Sorted afterwards, those with a face that is said to be made neutral by a partly filled plane, or with a warning of a field, did no better than predicting no change, and those with a gap of over 6 eV were about 1.2 eV off. The work and the dipole are unchecked. About a fifth of the library was added after this comparison: most of its magnets, ordered alloys and semimetals, every crystal of over 24 atoms, and those with Pr, Nd or a noble gas.", "properties": {"valence offset": {"bar": "missed, with a mean error in a change of 0.92 eV, against a bar of 0.35 and 1.76 for predicting no change", "least_change_taken_as_resolved": "0.95 eV"}, "conduction offset": {"bar": "missed, with a mean error in a change of 0.70 eV, against a bar of 0.35 and 1.42 for predicting no change", "least_change_taken_as_resolved": "0.95 eV"}}}, "known_limit": "Our DFT code often warns that a k-mesh, which is shifted off Γ, lacks the crystal's symmetry. For 107 bulk crystals with that warning, the HSE06 gaps were within 0.1 eV of VASP's. Its effect on the slabs is untested.", "warnings": ["Spin–orbit coupling may close or invert Cu₂CdGeTe₄'s gap, which these edges don't allow for, so they may be out by a few tenths of an eV.", "Nothing tests how far the two crystals would react in time, or whether this interface could be grown. Other faces, endings or oxygen contents can give very different values."], "caution": "Some of these results are doubtful; see the notes after them.", "substrate": {"formula": "MoS2", "space_group": "R3m", "lattice_lengths_A": [3.178, 3.178, 18.608], "face": "(0001)", "cells_in_the_ending": 1, "outer_planes_before_relaxing": "S, Mo at 1.6 Å", "on_the_relaxed_bare_face": "each element's outermost atom lies at a depth of 0.0 Å for S and 1.6 Å for Mo", "hse06_gap_eV": 1.41, "r2scan_rvv10_gap_without_spin_orbit_coupling_eV": 1.02, "spin_orbit_coupling_included": true, "bare_ionisation_energy_eV": 5.74, "bare_electron_affinity_eV": 4.33}, "film": {"formula": "Cu2CdGeTe4", "space_group": "I-42m", "lattice_lengths_A": [6.153, 6.153, 11.938], "face": "(103)", "cells_in_the_ending": 1, "outer_planes_before_relaxing": "Cu, Te at 0.3 Å, Cd at 0.8 Å, Te at 1.3 Å", "on_the_relaxed_bare_face": "each element's outermost atom lies at a depth of 0.0 Å for Te, 0.8 Å for Cu, 1.2 Å for Cd and 2.1 Å for Ge", "note": "The lattice lengths are the unstrained crystal's, and the bare levels the strained film's.", "hse06_gap_eV": 0.53, "r2scan_rvv10_gap_without_spin_orbit_coupling_eV": 0.16, "spin_orbit_coupling_included": true, "bare_ionisation_energy_eV": 4.95, "bare_electron_affinity_eV": 4.43}, "fit": "1 cell of Cu₂CdGeTe₄(103) on 8 of MoS₂(0001), with [010] along [1-210], in 70.0 Å² and 152 atoms; the film is strained by +3.3% and +0.1% in the plane and −1.7% along its normal", "values": {"valence_offset_eV": 0.85, "conduction_offset_eV": -0.03, "work_of_separation_J_per_m2": 0.25, "shortest_distance_across_A": 2.28, "interface_dipole_eV": 0.07, "alignment": "between types I and II, as the two conduction edges are nearly level"}, "standard_errors": {}, "definitions": {"valence_offset_eV": "The film's valence edge less the substrate's.", "conduction_offset_eV": "The film's conduction edge less the substrate's.", "work_of_separation_J_per_m2": "The energy to part the interface into two relaxed slabs, with the film still strained.", "shortest_distance_across_A": "The shortest distance between an atom of the substrate and one of the film.", "interface_dipole_eV": "How far joining raises the film's levels against the substrate's, from where a common vacuum level puts them."}, "search": ["the learned potential PET-MAD, with D3's dispersion, relaxed 32 placings of 2 pairs of endings, and has a work of separation of 0.28 J/m² for this one", "MoS₂ ends, before relaxing and in one cell of its face, in S, Mo at 1.6 Å", "Cu₂CdGeTe₄ ends, before relaxing and in one cell of its face, in Cu, Te at 0.3 Å, Cd at 0.8 Å, Te at 1.3 Å"], "other_endings": ["in the same DFT with Cu₂CdGeTe₄ ending in Te, Ge at 0.6 Å, CuTe at 1.3 Å, Te at 1.8 Å, which ranks 0.06 J/m² behind: valence offset +0.47 eV, conduction offset −0.41 eV, dipole −0.19 eV and work of separation 0.20 J/m², with a bare ionisation energy of 5.07 eV for Cu₂CdGeTe₄ and Te–S nearest across (its joined cell's furthest atom, of Ge, moved 0.87 Å)"], "bonding": "shortest distance across 2.28 Å (Cu–S, the film's atom first); contacts within 1.17 times their covalent radii and 0.7 Å of both atoms' shortest: Cu–S 1.4 per nm² at 2.28 Å", "structure": {"cell_A": [[-6.355, 0.0, 0.0], [3.178, -11.007, 0.0], [0.0, 0.0, 60.48]], "symbols": "S Mo S S Mo S S Mo S S Mo S S Mo S S Mo S S Mo S S Mo S S Mo S S Mo S S Mo S S Mo S S Mo S S Mo S S Mo S S Mo S S Mo S S Mo S S Mo S S Mo S S Mo S S Mo S S Mo S S Mo S S Mo S S Mo S S Mo S S Mo S S Mo S S Mo S S Mo S S Mo S Te Ge Te Cu Te Cd Te Cu Te Ge Te Cu Te Cd Te Cu Te Ge Te Cu Te Cd Te Cu Te Ge Te Cu Te Cd Te Cu Te Ge Te Cu Te Cd Te Cu Te Ge Te Cu Te Cd Te Cu Te Ge Te Cu Te Cd Te Cu", "substrate_atoms": 96, "positions_from_the_learned_potential_A": [[-0.0, -7.33, 6.99], [-0.0, -5.5, 8.55], [-0.0, -7.33, 10.1], [-1.59, -8.26, 13.14], [-1.59, -6.42, 14.69], [-1.59, -8.26, 16.24], [-1.59, -6.42, 19.34], [-0.0, -7.34, 20.89], [-1.59, -6.42, 22.45], [-0.0, -7.35, 25.49], [-0.01, -5.52, 27.05], [-0.0, -7.36, 28.6], [-1.59, -4.58, 6.99], [-1.59, -2.74, 8.55], [-1.59, -4.58, 10.1], [-3.18, -5.5, 13.14], [-3.18, -3.67, 14.69], [-3.18, -5.5, 16.24], [-3.18, -3.67, 19.34], [-1.59, -4.59, 20.89], [-3.18, -3.67, 22.45], [-1.59, -4.62, 25.48], [-1.6, -2.77, 27.01], [-1.6, -4.6, 28.58], [-3.18, -1.83, 6.99], [-0.0, -11.0, 8.55], [-3.18, -1.82, 10.1], [-4.77, -2.75, 13.14], [-4.77, -0.92, 14.69], [-4.77, -2.75, 16.24], [-4.77, -0.92, 19.34], [-3.18, -1.83, 20.89], [-4.77, -0.92, 22.45], [-3.17, -1.85, 25.45], [-3.18, -0.02, 27.0], [-3.17, -1.84, 28.57], [-3.18, -7.33, 6.99], [-3.18, -5.5, 8.55], [-3.18, -7.33, 10.1], [1.59, -8.26, 13.14], [1.59, -6.42, 14.69], [1.59, -8.26, 16.24], [1.59, -6.42, 19.34], [-3.18, -7.34, 20.89], [1.59, -6.42, 22.45], [-3.18, -7.35, 25.48], [-3.18, -5.52, 27.05], [-3.18, -7.36, 28.6], [-4.77, -4.58, 6.99], [-4.77, -2.74, 8.55], [-4.77, -4.58, 10.1], [0.0, -5.5, 13.14], [-0.0, -3.67, 14.69], [0.0, -5.5, 16.24], [0.0, -3.67, 19.34], [-4.77, -4.59, 20.89], [0.0, -3.67, 22.45], [-4.77, -4.62, 25.49], [-4.75, -2.76, 27.01], [-4.77, -4.58, 28.61], [-0.0, -1.83, 6.99], [3.18, -11.0, 8.55], [-0.0, -1.82, 10.1], [-1.59, -2.75, 13.14], [-1.59, -0.92, 14.69], [-1.59, -2.75, 16.24], [-1.59, -0.92, 19.34], [-0.0, -1.83, 20.89], [-1.59, -0.92, 22.45], [0.0, -1.85, 25.45], [-3.18, -11.0, 26.99], [0.01, -1.82, 28.51], [1.59, -10.08, 6.99], [1.59, -8.25, 8.55], [1.59, -10.08, 10.1], [-3.18, 0.0, 13.14], [-0.0, -9.17, 14.69], [0.0, -11.01, 16.24], [0.0, -9.17, 19.34], [1.59, -10.09, 20.89], [0.0, -9.17, 22.45], [1.58, -10.09, 25.45], [1.59, -8.27, 27.04], [1.58, -10.12, 28.56], [-1.59, -10.08, 6.99], [-1.59, -8.25, 8.55], [-1.59, -10.08, 10.1], [-6.36, 0.0, 13.14], [-3.18, -9.17, 14.69], [-3.18, -11.01, 16.24], [-3.18, -9.17, 19.34], [-1.59, -10.09, 20.89], [-3.18, -9.17, 22.45], [-1.58, -10.09, 25.45], [-1.59, -8.27, 27.04], [-1.59, -10.11, 28.57], [-3.35, -10.18, 53.49], [-5.62, -1.16, 52.32], [-0.35, -3.41, 52.64], [0.8, -5.34, 51.49], [-0.6, -7.37, 51.94], [1.15, -9.51, 51.42], [-3.53, -0.94, 50.85], [-1.87, -2.92, 50.61], [-3.4, -4.97, 50.28], [-1.96, -7.12, 49.73], [-3.46, -9.22, 49.15], [-5.13, -0.29, 48.92], [-0.45, -2.23, 48.58], [1.21, -4.5, 48.09], [-0.46, -6.75, 47.59], [1.21, -8.69, 47.29], [-0.26, -10.79, 47.03], [-1.96, -1.91, 46.45], [-3.44, -4.02, 45.86], [-1.97, -6.12, 45.61], [-3.63, -8.06, 45.31], [-1.97, -10.33, 44.81], [-0.46, -1.58, 44.31], [-5.15, -3.52, 44.0], [-0.26, -5.62, 43.75], [1.21, -7.74, 43.17], [-0.26, -9.85, 42.58], [-1.97, -0.94, 42.33], [-3.63, -2.89, 42.02], [-1.97, -5.15, 41.53], [-3.64, -7.41, 41.02], [-1.97, -9.35, 40.72], [-0.26, -0.44, 40.47], [-5.14, -2.57, 39.88], [-0.26, -4.68, 39.3], [1.21, -6.78, 39.04], [-0.46, -8.72, 38.74], [1.21, -10.99, 38.24], [-3.64, -2.24, 37.74], [-1.97, -4.18, 37.43], [-3.44, -6.28, 37.18], [-1.96, -8.4, 36.6], [2.9, -10.49, 36.04], [-5.13, -1.55, 35.74], [-0.44, -3.53, 35.51], [1.22, -5.78, 34.92], [-0.4, -8.07, 34.48], [1.39, -9.95, 34.01], [-3.37, -1.02, 33.93], [-2.0, -3.23, 33.42], [-3.45, -5.3, 32.66], [-2.36, -7.58, 32.99], [2.47, -9.15, 31.85], [-5.66, -0.44, 32.33], [-0.56, -2.75, 31.35], [-4.96, -4.32, 30.86]], "relaxed_positions_A": [[-0.0, -7.33, 6.99], [-0.0, -5.5, 8.55], [-0.0, -7.33, 10.1], [-1.59, -8.26, 13.14], [-1.59, -6.42, 14.69], [-1.59, -8.26, 16.24], [-1.59, -6.42, 19.34], [0.0, -7.34, 20.89], [-1.59, -6.42, 22.45], [-0.0, -7.32, 25.53], [-0.01, -5.5, 27.09], [-0.0, -7.34, 28.65], [-1.59, -4.58, 6.99], [-1.59, -2.74, 8.55], [-1.59, -4.58, 10.1], [-3.18, -5.5, 13.14], [-3.18, -3.67, 14.69], [-3.18, -5.5, 16.24], [-3.18, -3.67, 19.34], [-1.59, -4.59, 20.89], [-3.18, -3.67, 22.45], [-1.59, -4.6, 25.52], [-1.58, -2.75, 27.05], [-1.6, -4.58, 28.62], [-3.18, -1.83, 6.99], [-0.0, -11.0, 8.55], [-3.18, -1.82, 10.1], [-4.77, -2.75, 13.14], [-4.77, -0.92, 14.69], [-4.77, -2.75, 16.24], [-4.77, -0.92, 19.34], [-3.18, -1.83, 20.89], [-4.77, -0.92, 22.45], [-3.17, -1.84, 25.49], [-3.18, 0.01, 27.03], [-3.17, -1.82, 28.61], [-3.18, -7.33, 6.99], [-3.18, -5.5, 8.55], [-3.18, -7.33, 10.1], [1.59, -8.26, 13.14], [1.59, -6.42, 14.69], [1.59, -8.26, 16.24], [1.59, -6.42, 19.34], [-3.18, -7.34, 20.89], [1.59, -6.42, 22.45], [-3.18, -7.33, 25.52], [-3.18, -5.51, 27.08], [-3.18, -7.34, 28.64], [-4.77, -4.58, 6.99], [-4.77, -2.74, 8.55], [-4.77, -4.58, 10.1], [0.0, -5.5, 13.14], [0.0, -3.67, 14.69], [0.0, -5.5, 16.24], [0.0, -3.67, 19.34], [-4.77, -4.59, 20.89], [0.0, -3.67, 22.45], [-4.77, -4.6, 25.53], [-4.76, -2.74, 27.05], [-4.77, -4.56, 28.66], [-0.0, -1.83, 6.99], [3.18, -11.0, 8.55], [-0.0, -1.82, 10.1], [-1.59, -2.75, 13.14], [-1.59, -0.92, 14.69], [-1.59, -2.75, 16.24], [-1.59, -0.92, 19.34], [0.0, -1.83, 20.89], [-1.59, -0.92, 22.45], [0.0, -1.83, 25.48], [-3.18, -10.99, 27.02], [0.02, -1.8, 28.55], [1.59, -10.08, 6.99], [1.59, -8.25, 8.55], [1.59, -10.08, 10.1], [-3.18, 0.0, 13.14], [0.0, -9.17, 14.69], [0.0, -11.01, 16.24], [0.0, -9.17, 19.34], [1.59, -10.09, 20.89], [0.0, -9.17, 22.45], [1.58, -10.06, 25.48], [1.59, -8.25, 27.07], [1.58, -10.1, 28.59], [-1.59, -10.08, 6.99], [-1.59, -8.25, 8.55], [-1.59, -10.08, 10.1], [-6.36, 0.0, 13.14], [-3.18, -9.17, 14.69], [-3.18, -11.01, 16.24], [-3.18, -9.17, 19.34], [-1.59, -10.09, 20.89], [-3.18, -9.17, 22.45], [-1.59, -10.06, 25.49], [-1.59, -8.25, 27.08], [-1.59, -10.1, 28.61], [-3.35, -10.18, 53.52], [-5.62, -1.16, 52.35], [-0.35, -3.42, 52.67], [0.8, -5.34, 51.52], [-0.61, -7.38, 51.97], [1.15, -9.52, 51.45], [-3.53, -0.95, 50.88], [-1.87, -2.93, 50.64], [-3.4, -4.98, 50.31], [-1.97, -7.13, 49.76], [-3.46, -9.22, 49.19], [-5.13, -0.3, 48.95], [-0.45, -2.24, 48.61], [1.2, -4.5, 48.12], [-0.47, -6.76, 47.62], [1.21, -8.7, 47.32], [-0.26, -10.8, 47.06], [-1.97, -1.91, 46.48], [-3.44, -4.03, 45.89], [-1.97, -6.12, 45.64], [-3.64, -8.07, 45.34], [-1.97, -10.33, 44.84], [-0.47, -1.58, 44.34], [-5.15, -3.52, 44.03], [-0.26, -5.62, 43.78], [1.21, -7.75, 43.2], [-0.27, -9.86, 42.61], [-1.97, -0.95, 42.36], [-3.64, -2.89, 42.05], [-1.97, -5.16, 41.56], [-3.64, -7.42, 41.06], [-1.97, -9.36, 40.75], [-0.26, -0.45, 40.5], [-5.14, -2.57, 39.91], [-0.27, -4.69, 39.33], [1.21, -6.78, 39.07], [-0.46, -8.73, 38.77], [1.2, -10.99, 38.27], [-3.64, -2.24, 37.77], [-1.97, -4.18, 37.46], [-3.44, -6.28, 37.21], [-1.97, -8.4, 36.63], [2.9, -10.5, 36.06], [-5.13, -1.57, 35.77], [-0.44, -3.56, 35.53], [1.21, -5.82, 34.96], [-0.42, -8.1, 34.49], [1.38, -9.95, 34.05], [-3.36, -1.03, 33.96], [-2.03, -3.28, 33.47], [-3.46, -5.37, 32.68], [-2.35, -7.62, 32.98], [2.49, -9.23, 31.87], [-5.64, -0.5, 32.39], [-0.58, -2.79, 31.38], [-4.99, -4.34, 30.92]], "largest_force_eV_per_A": 0.064}, "notes_on_the_results": {"warnings": ["Alone, the slab of Cu₂CdGeTe₄ has rearranged, moving an atom of Cu by 1.3 Å. Its bare levels are that slab's, and the work is measured against it."]}, "run_times": ["structure search with the learned potential PET-MAD and D3 (152 atoms): 201 s on 16 vCPUs (Intel Xeon).", "r²SCAN+rVV10 potentials and edges of a bulk crystal in our DFT code, 2 runs (3 to 8 atoms): 7 to 9 s each on 16 vCPUs (AMD EPYC).", "HSE06 band edges of a bulk crystal in our DFT code, 2 runs (3 to 8 atoms): 17 to 37 s each on 16 vCPUs (AMD EPYC).", "r²SCAN+rVV10 relaxation of a slab in our DFT code, 5 runs (56 to 152 atoms): 44 to 798 s each on 16 vCPUs (AMD EPYC, Intel Xeon).", "r²SCAN+rVV10 single point of a slab in our DFT code, 5 runs (56 to 152 atoms): 40 to 298 s each on 16 vCPUs (AMD EPYC, Intel Xeon)."]}